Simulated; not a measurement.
{"material": "Fm-3m GeTe(100) on Fm-3m NaBr(100)", "family": "junctions of semiconductors and insulators", "design": {"substrate": "NaBr", "film": "GeTe Fm-3m", "fit": 1}, "method": "One abrupt interface between two stoichiometric slabs in vacuum, at 0 K, with the film strained to the substrate. Indices are on the axes of each space group's standard setting. Each crystal was relaxed beforehand in r²SCAN+rVV10 in VASP. The learned potential PET-MAD ranked its faces and endings, and with D3 chose the arrangement, and but for magnetic metals and some other magnets set the film's thinning and inner displacements and each slab's far face, which DFT holds as they are. r²SCAN+rVV10 in our DFT code (PAW, 480 eV, dipole correction) relaxed up to 6 Å on each side of the interface, and the same atoms of each slab alone, for up to three pairs of endings. The values are those of the pair with the highest work of separation less the cost of its two cuts, which is the potential's less what the bare slabs gain in DFT. Band edges are those of the unstrained bulk crystals in HSE06, plus any spin–orbit shift from r²SCAN in VASP, lined up by the atoms' potentials in each slab's middle, and followed to the interface along any field there.", "check_against_measurements": {"summary": "The valence offsets were compared with published measurements on 103 pairs, whatever face was measured, and the conduction offsets on 40, many of them derived from measured gaps. They were 0.91 and 0.93 eV off (root mean square). Half of the valence offsets were within 0.38 eV, but 19 missed by over 1 eV, and the worst by 3.9 eV. Sorted afterwards, those with a face that is said to be made neutral by a partly filled plane, or with a warning of a field, did no better than predicting no change, and those with a gap of over 6 eV were about 1.2 eV off. The work and the dipole are unchecked. About a fifth of the library was added after this comparison: most of its magnets, ordered alloys and semimetals, every crystal of over 24 atoms, and those with Pr, Nd or a noble gas.", "properties": {"valence offset": {"bar": "missed, with a mean error in a change of 0.92 eV, against a bar of 0.35 and 1.76 for predicting no change", "least_change_taken_as_resolved": "0.95 eV"}, "conduction offset": {"bar": "missed, with a mean error in a change of 0.70 eV, against a bar of 0.35 and 1.42 for predicting no change", "least_change_taken_as_resolved": "0.95 eV"}}}, "known_limit": "Our DFT code often warns that a k-mesh, which is shifted off Γ, lacks the crystal's symmetry. For 107 bulk crystals with that warning, the HSE06 gaps were within 0.1 eV of VASP's. Its effect on the slabs is untested.", "warnings": ["Spin–orbit coupling may close or invert GeTe's gap, which these edges don't allow for, so they may be out by a few tenths of an eV.", "Nothing tests how far the two crystals would react in time, or whether this interface could be grown. Other faces, endings or oxygen contents can give very different values."], "substrate": {"formula": "NaBr", "space_group": "Fm-3m", "lattice_lengths_A": [5.89, 5.89, 5.89], "face": "(100)", "cells_in_the_ending": 1, "outer_planes_before_relaxing": "NaBr, NaBr at 2.9 Å", "on_the_relaxed_bare_face": "each element's outermost atom lies at a depth of 0.0 Å for Br and 0.1 Å for Na", "hse06_gap_eV": 5.34, "r2scan_rvv10_gap_without_spin_orbit_coupling_eV": 5.01, "spin_orbit_coupling_included": true, "bare_ionisation_energy_eV": 6.9, "bare_electron_affinity_eV": 1.56}, "film": {"formula": "GeTe", "space_group": "Fm-3m", "lattice_lengths_A": [5.945, 5.945, 5.945], "face": "(100)", "cells_in_the_ending": 1, "outer_planes_before_relaxing": "GeTe, GeTe at 3.0 Å", "on_the_relaxed_bare_face": "each element's outermost atom lies at a depth of 0.0 Å for Te and 0.3 Å for Ge", "note": "The lattice lengths are the unstrained crystal's, and the bare levels the strained film's.", "hse06_gap_eV": 0.28, "r2scan_rvv10_gap_without_spin_orbit_coupling_eV": 0.12, "spin_orbit_coupling_included": true, "bare_ionisation_energy_eV": 4.26, "bare_electron_affinity_eV": 3.97}, "fit": "1 cell of GeTe(100) on 1 of NaBr(100), with [01-1] along [011], in 17.3 Å² and 30 atoms; the film is strained by −0.9% and −0.9% in the plane and +0.2% along its normal", "values": {"valence_offset_eV": 3.03, "conduction_offset_eV": -2.03, "work_of_separation_J_per_m2": 0.37, "shortest_distance_across_A": 3.26, "interface_dipole_eV": 0.39, "alignment": "straddling (type I), with the lower conduction edge in GeTe and the higher valence edge in GeTe"}, "standard_errors": {}, "definitions": {"valence_offset_eV": "The film's valence edge less the substrate's.", "conduction_offset_eV": "The film's conduction edge less the substrate's.", "work_of_separation_J_per_m2": "The energy to part the interface into two relaxed slabs, with the film still strained.", "shortest_distance_across_A": "The shortest distance between an atom of the substrate and one of the film.", "interface_dipole_eV": "How far joining raises the film's levels against the substrate's, from where a common vacuum level puts them."}, "search": ["the learned potential PET-MAD, with D3's dispersion, relaxed 32 placings, and has a work of separation of 0.43 J/m² for this one", "NaBr ends, before relaxing and in one cell of its face, in NaBr, NaBr at 2.9 Å", "GeTe ends, before relaxing and in one cell of its face, in GeTe, GeTe at 3.0 Å"], "other_endings": [], "bonding": "shortest distance across 3.26 Å (Te–Na, the film's atom first); contacts within 1.17 times their covalent radii and 0.7 Å of both atoms' shortest: Te–Na 5.8 per nm² at 3.26 Å", "structure": {"cell_A": [[4.165, 0.0, 0.0], [0.0, 4.165, 0.0], [0.0, 0.0, 56.0]], "symbols": "Na Br Na Br Na Br Na Br Na Br Na Br Na Br Ge Te Ge Te Ge Te Ge Te Ge Te Ge Te Ge Te Ge Te", "substrate_atoms": 14, "positions_from_the_learned_potential_A": [[0.0, 4.16, 7.23], [2.08, 2.08, 7.11], [2.09, 2.08, 10.1], [4.16, 4.16, 10.13], [0.0, 0.0, 13.07], [2.08, 2.08, 13.07], [2.08, 2.08, 16.01], [0.0, 0.0, 16.01], [0.0, 0.0, 18.96], [2.08, 2.08, 18.96], [2.06, 2.08, 21.88], [4.14, 4.16, 21.92], [4.12, 4.15, 24.8], [2.04, 2.07, 24.9], [4.08, 0.1, 48.71], [2.0, 1.92, 48.89], [2.0, 2.11, 46.05], [4.09, 4.03, 45.93], [4.08, 4.11, 42.92], [2.0, 2.03, 42.92], [2.0, 2.03, 39.94], [4.08, 4.11, 39.94], [4.08, 4.11, 36.96], [2.0, 2.03, 36.96], [2.0, 2.03, 33.98], [4.08, 4.11, 33.98], [4.08, 0.04, 30.92], [2.01, 1.95, 30.98], [2.01, 2.16, 28.16], [4.09, 4.0, 28.03]], "relaxed_positions_A": [[0.0, 4.16, 7.23], [2.08, 2.08, 7.11], [2.09, 2.08, 10.1], [4.16, 4.16, 10.13], [0.0, 0.0, 13.07], [2.08, 2.08, 13.07], [2.08, 2.08, 16.01], [0.0, 0.0, 16.01], [0.0, 0.0, 18.96], [2.08, 2.08, 18.96], [2.06, 2.08, 21.91], [4.15, 4.16, 21.89], [4.13, 4.16, 24.79], [2.05, 2.07, 24.88], [4.09, 0.06, 48.73], [2.01, 1.89, 48.92], [2.01, 2.07, 46.07], [4.1, 3.99, 45.95], [4.09, 4.07, 42.94], [2.01, 1.99, 42.94], [2.01, 1.99, 39.96], [4.09, 4.07, 39.96], [4.09, 4.07, 36.99], [2.01, 1.99, 36.99], [2.01, 1.99, 34.01], [4.09, 4.07, 34.01], [4.09, 0.03, 30.92], [2.01, 1.97, 31.02], [2.01, 2.13, 28.22], [4.09, 4.03, 28.05]], "largest_force_eV_per_A": 0.041}, "run_times": ["structure search with the learned potential PET-MAD and D3 (30 atoms): 61 s on 16 vCPUs (AMD EPYC).", "r²SCAN+rVV10 potentials and edges of a bulk crystal in our DFT code, 2 runs (2 atoms): 3 to 4 s each on 16 vCPUs (AMD EPYC).", "HSE06 band edges of a bulk crystal in our DFT code, 2 runs (2 atoms): 5 s each on 16 vCPUs (AMD EPYC).", "r²SCAN+rVV10 relaxation of a slab in our DFT code, 3 runs (14 to 30 atoms): 12 to 49 s each on 16 vCPUs (AMD EPYC).", "r²SCAN+rVV10 single point of a slab in our DFT code, 3 runs (14 to 30 atoms): 9 to 25 s each on 16 vCPUs (AMD EPYC, Intel Xeon)."]}